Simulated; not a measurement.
{"formula": "Sr5Rh2Sb", "space_group": "I4/mcm", "property": "Bader charges", "method": {"name": "r²SCAN, with Bader's analysis of the density", "program": "our DFT code", "known_error": "In our tests on over 100 crystals, our DFT code's and VASP's mean charges of an element differed by 0.01 e in the median, and by about 0.3 e at most, in perchlorates, where our DFT code's match a calculation with all the electrons."}, "notes": ["A Bader charge is not an oxidation state: in a salt it's usually smaller, and in an alloy it also counts how the atoms share the space.", "Our own script averages the atoms' charges, and gives any maximum of the density on a bond between two like atoms of a non-metal or metalloid to those atoms.", "Electrons between the atoms, as in an electride, count as an atom's unless the density has a maximum there.", "The values leave out spin–orbit coupling."], "caution": "The crystal's structure or ground state is in some doubt; see the notes after the results.", "values": {"mean_charges_e": {"Sr": 1.19, "Rh": -1.92, "Sb": -2.13}, "mean_basin_volumes_Å3": {"Sr": 23.6, "Rh": 38.5, "Sb": 58.6}}, "structure": {"cell": {"a": 8.182, "c": 15.162}, "sites": [["Sr", "4c", 0, 0, 0], ["Sr", "16l", 0.1713, 0.6713, 0.1333], ["Rh", "8h", 0.3852, 0.8852, 0], ["Sb", "4a", 0, 0, 0.25]], "relaxed_in": "r²SCAN", "starting_structure": "a guess, made by putting other elements into another crystal's structure, and relaxing or resizing it with learned potentials"}, "ground_state": {"method": "r²SCAN", "program": "our DFT code", "energy_above_hull_meV_per_atom": 0, "magnetic_order": "ferromagnetic"}, "notes_on_the_results": {"notes": ["The remaining notes are on the crystal's structure and ground state.", "DFT often gives a metal weak moments that the real one lacks, so this one's may not be real."]}, "run_times": {"this_property": ["Our DFT code, r²SCAN single point with Bader charges, 2 runs (16 atoms, 200 k-points, spin-polarised): 51 to 67 s each on 16 vCPUs (AMD EPYC)."]}}